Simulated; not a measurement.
{"reaction": "SnCl2 + HCOOH → Sn(HCOO)Cl + HCl", "what": "Protolysis in the gas: the HCOO of HCOOH takes the place of Cl on Sn, and that leaves with its H.", "abbreviations": {"HCOO": "formate"}, "about": "One reaction of two uncharged molecules in the gas. The first is a precursor for atomic layer or chemical vapour deposition, a fragment of one or the product of its earlier exchanges, and the other a co-reactant, etchant, by-product or radical that it may meet. Such reactions run where doses overlap, and are only analogues of those on a surface. The reaction was listed by rule, so the same pair may react faster in another way, and its molecules may never have been made. Each is taken as a monomer, though some, such as BH3 and many of Al's, dimerise. Formulas show which atoms are joined, and no multiple bonds.", "method": {"program": "PySCF 2.15.1, in Gaussian basis sets with density fitting. Elements beyond Kr have scalar-relativistic core potentials, and lighter ones no relativity.", "search": "The learned potential OrbMol-v2 searched each molecule's shapes, conformers and spins. It sought the path from random guesses with the bonds half made, and by drawing the free molecules together, and followed each saddle down on both sides. Isomers of one complex are taken to interconvert freely.", "structures": "The lowest few forms of each molecule and the lowest path's saddles were relaxed in ωB97X-D3(BJ), in def2-TZVP with def2-SVP on C and H. So were that path's intermediates, and the reactants' complex and the deepest one where the potential binds them by over 34 kJ/mol, in one whole spin. That functional also gave the harmonic vibrations (by finite differences), the dipoles, the Mayer bond orders and the Hirshfeld charges, whose free atoms are spherical, spin-restricted Hartree–Fock ones.", "energies": "Single points on those structures in def2-TZVPD, with no counterpoise correction. ωB97M-V is the main method, and each molecule has the spin that is lowest in it. Open shells are unrestricted, and so is a singlet saddle, pair's complex or molecule with a partly filled d shell, where ωB97X-D3(BJ) finds that lower. Those states were tested for stability only in that functional, from which the others start. The d⁰ molecules of Cr, Ru and Os were tested too, unless a doubt says otherwise, but are taken as open shells only where all four functionals prefer that by 8 kJ/mol or more, since exact exchange favours it. Other singlet molecules are restricted and untested. r²SCAN has no exact exchange, and usually puts barriers too low. Spin–orbit coupling is left out, but for the levels of free O, OH and halogen atoms, which are from separate first-order PBE0 runs in our DFT code.", "CCSD(T)": "On restricted Hartree–Fock orbitals with a frozen core, in def2-TZVPP, plus MP2's change on going to def2-QZVPP. It isn't extrapolated to a complete basis. Transition metals' outer s and p shells, and the d shells of Ga to Br and In to I, are correlated in these valence bases with no counterpoise correction, which overbinds their saddles and complexes (by up to 26 kJ/mol, or 39%, in a few tests in MP2).", "thermal_terms": "Ideal gases at 1 bar, of rigid rotors with unscaled harmonic vibrations, each in one conformer. The entropy of modes under about 100 cm⁻¹ is damped by Grimme's formula. All the methods share these terms.", "rates": "Transition-state theory from the free reactants over each saddle, with Eckart's tunnelling. That is in series with their meeting, as hard spheres 5 Å across, and with the products' parting, by detailed balance with such a meeting (or for a single product, with its falling apart at kT/h). They're forward rates, in the limit of high pressure, with any complex in a steady state. An error of 10 kJ/mol changes one eightfold at 300 °C. The shared entropies' error can be tenfold too, and isn't in the spread."}, "known_errors": ["Against measurements on small molecules, ωB97M-V missed three of our five marks. Its reaction enthalpies are off by 7 kJ/mol on average (8%) in 27 cases with no transition metal, which passed, and by 20 (24%) in 14 with one, which missed. Its 16 rates of abstraction are off threefold on average, which passed. Its 12 other rates are off twentyfold, and their changes between like cases by 106%, which missed. The worst are its only two of transition metals: Ti(NMe2)4 with NH3 is ten million times too slow, for no known reason, and Fe(CO)4 with H2, which changes spin, 20,000 times too fast. Its 20 activation energies are off by 7 kJ/mol (42%), which missed. In that order CCSD(T), which lacks that Ti case, is off by 6%, 16%, elevenfold, eightfold and 21%. Four more cases have no calculated rate. Nearly all the rates are of silanes and germanes, and none is of Mo, W, Ru, Rh or Ir, nor of an exchange between centres, a silylation, an addition to an oxo or a transfer of O.", "In 47 random cases with a rate, most of them small, a separate search from other random starts gave one over ten times higher in 1 (2%), by 300,000 times, and over ten times lower in 2.", "DFT refines only the potential's lowest saddle for a stage, unless that fails. "], "molecules": {"SnCl2": {"spin": "singlet", "reacting_bonds": ["Sn–Cl 2.35 Å, order 1.01"], "charges_e": ["Sn +0.49"], "dipole_D": 3.31, "symmetry_number": 2}, "HCOOH": {"spin": "singlet", "reacting_bonds": ["H–O 0.97 Å, order 0.95"], "dipole_D": 1.52, "symmetry_number": 1}, "Sn(HCOO)Cl": {"spin": "singlet", "reacting_bonds": ["Sn–O 2.25 Å, order 0.46; summed over that group's 2 donor atoms, 0.93"], "charges_e": ["Sn +0.50"], "dipole_D": 2.72, "symmetry_number": 1}, "HCl": {"spin": "singlet", "reacting_bonds": ["H–Cl 1.28 Å, order 0.99"], "dipole_D": 1.26, "symmetry_number": 1}}, "reaction_enthalpy_at_298_K_kJ_mol": {"ωB97M-V": -2.4, "PW6B95-D3(BJ)": 2.8, "PBE0-D3(BJ)": 6.0, "r²SCAN-D4": -3.2, "CCSD(T)": -6.6, "range": "12.6 kJ/mol, of values near zero", "signs": "differ"}, "of_which_zero_point_kJ_mol": -11.4, "reaction_entropy_at_298_K_J_mol_K": -24.9, "ωB97M-V_reaction_free_energy_at_1_bar_kJ_mol": {"100 °C": 6.9, "200 °C": 9.2, "300 °C": 11.4, "400 °C": 13.4}, "paths": [{"whole_spin": "singlet", "tries": 192, "path": "The lowest found. A lower one may exist.", "stages": [{"saddle_between": "the reactants' complex and the products' complex, by descents in DFT", "imaginary_mode_cm-1": "134i", "enthalpy_over_the_free_reactants_at_298_K_kJ_mol": {"ωB97M-V": -0.4, "PW6B95-D3(BJ)": 3.6, "PBE0-D3(BJ)": 0.6, "r²SCAN-D4": -6.3, "CCSD(T)": -0.8, "range": "9.9 kJ/mol, of values near zero", "signs": "differ"}, "of_which_zero_point_kJ_mol": -7.3, "entropy_at_298_K_J_mol_K": -160.0, "parting": ["Sn–Cl 2.98 Å, order 0.27", "H–O 1.69 Å, order 0.06"], "forming": ["Sn–O 2.14 Å, order 0.55; summed over that group's 2 donor atoms, 0.70", "H–Cl 1.32 Å, order 0.88"], "charge_on_the_first_reactants_atoms_e": 0.16, "structure_Å": "Sn 0.00 0.00 0.00; Cl 1.72 -0.51 2.38; Cl -1.08 -2.04 0.42; O 0.92 -0.77 -1.77; C 2.01 -1.37 -1.47; H 2.55 -1.84 -2.31; O 2.48 -1.44 -0.32; H 2.26 -1.06 1.30"}], "lowest_complexes_found": [{"what": "the reactants' complex", "enthalpy_over_the_free_reactants_at_298_K_kJ_mol": {"ωB97M-V": -82.1, "PW6B95-D3(BJ)": -75.8, "PBE0-D3(BJ)": -81.0, "r²SCAN-D4": -85.0, "range": "9.2 kJ/mol, 11% of their mean size", "signs": "agree"}, "entropy_at_298_K_J_mol_K": -156.4, "parting": ["Sn–Cl 2.45 Å, order 0.77", "H–O 1.00 Å, order 0.86"], "forming": ["Sn–O 2.32 Å, order 0.29", "H–Cl 2.07 Å, order 0.16"], "charge_on_the_first_reactants_atoms_e": -0.13}]}], "rates": {"°C": [100, 200, 300, 400], "log10_rate_constant_cm3_per_molecule_and_s": {"ωB97M-V": [-14.8, -14.7, -14.6, -14.5], "PW6B95-D3(BJ)": [-15.3, -15.1, -14.9, -14.8], "PBE0-D3(BJ)": [-14.9, -14.8, -14.6, -14.5], "r²SCAN-D4": [-14.0, -14.0, -14.0, -14.0], "CCSD(T)": [-14.7, -14.6, -14.5, -14.4], "range": [1.3, 1.1, 0.9, 0.8]}, "ωB97M-V_log10_chance_per_collision": [-5.4, -5.3, -5.2, -5.1], "ωB97M-V_limited_at_300_°C_by": "a saddle", "ωB97M-V_tunnelling_factor_at_the_highest_saddle": [1.0, 1.0, 1.0, 1.0]}, "run_times": ["search over shapes, conformers and spins, with the learned potential OrbMol-v2, 4 runs (2 to 6 atoms): 10 to 21 s each on 4 vCPUs (AMD EPYC).", "ωB97X-D3(BJ) relaxations and vibrations, and single points in four functionals, in PySCF, 3 runs (2 to 5 atoms): 8 to 63 s each on 4 vCPUs (AMD EPYC).", "ωB97X-D3(BJ) relaxations and vibrations, and single points in four functionals, in PySCF (6 atoms): 154 s on 8 vCPUs (Intel Xeon).", "search for a reaction's path, with the learned potential OrbMol-v2, 2 runs (8 atoms): 168 to 255 s each on 16 vCPUs (AMD EPYC).", "ωB97X-D3(BJ) saddle search and vibrations, and single points in four functionals, in PySCF (8 atoms): 912 s on 8 vCPUs (AMD EPYC).", "ωB97X-D3(BJ) relaxation of a complex, its vibrations, and single points in four functionals, in PySCF (8 atoms): 355 s on 8 vCPUs (AMD EPYC).", "CCSD(T) in a triple-zeta basis, and MP2 in that and a quadruple-zeta one, in PySCF (8 atoms): 548 s on 16 vCPUs (Intel Xeon).", "CCSD(T) in a triple-zeta basis, and MP2 in that and a quadruple-zeta one, in PySCF, 3 runs (2 to 5 atoms): 4 to 56 s each on 4 vCPUs (AMD EPYC).", "CCSD(T) in a triple-zeta basis, and MP2 in that and a quadruple-zeta one, in PySCF (6 atoms): 276 s on 8 vCPUs (Intel Xeon)."]}